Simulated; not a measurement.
{"formula": "Ra2CePtO6", "space_group": "Fm-3m", "property": "effective masses", "method": {"name": "r²SCAN without spin–orbit coupling or phonons, as the bare bands' conductivity masses, averaged over each edge's carriers at 300 K", "program": "The DFT code and BoltzTraP2 26.3.1"}, "notes": ["The distance to the next band is the least at one k-point, among the states within 0.1 eV of the edge.", "Spin–orbit coupling on its heavy atoms can change the masses markedly.", "Values are capped at 50 mₑ. A heavier mass is only rough, and the interpolation's noise can make it far too light.", "Coordinates of k are in the reciprocal axes of the conventional cell.", "The remaining notes are on the crystal's structure and ground state.", "Nearly all the compounds of Ra from which the hull is built are copies of like elements' compounds, so a missing competing phase is likelier than usual.", "In our tests on compounds of Rh, Ir, Pd, Pt or Au with oxygen or a halogen, the gap in r²SCAN was typically 30 to 50% narrower than HSE06's, which may itself be too wide.", "With spin–orbit coupling a gap in r²SCAN is usually too narrow, so it needn't be nearer the real one than the gap without."], "caution": "Some of these results are doubtful; see the notes after them.", "structure": {"cell": {"a": 8.517}, "sites": [["Ra", "8c", 0.25, 0.25, 0.25], ["Ce", "4a", 0, 0, 0], ["Pt", "4b", 0.5, 0.5, 0.5], ["O", "24e", 0.2615, 0, 0]], "relaxed_in": "r²SCAN", "starting_structure": "a guess, made by putting other elements into another crystal's structure, with its cell estimated from like compounds, by learned potentials and a fit to DFT's volumes"}, "values": {"electron_mass_mₑ": "over 50", "electron_density_of_states_mass_mₑ": 46, "effective_density_of_conduction_states_at_300_K_per_cm3": 7.9e+21, "conduction_bottom_at": "Γ", "distance_to_the_next_conduction_band_eV": 0.15, "hole_mass_mₑ": 2.2, "hole_density_of_states_mass_mₑ": 9.6, "effective_density_of_valence_states_at_300_K_per_cm3": 7.4e+20, "valence_top_at": "X", "distance_to_the_next_valence_band_eV": 0.0}, "ground_state": {"method": "r²SCAN", "program": "dft", "energy_above_hull_meV_per_atom": 0, "magnetic_order": "none"}, "notes_on_the_results": {"notes": ["Electrons, whose edge lies at Γ: 620 mₑ in all directions. Their density-of-states mass, with all bands and valleys, is 46.1 mₑ. At the edge's own wavevector, the next band lies 0.27 eV higher. Among the states within 0.1 eV of the edge, that vertical distance falls to about 0.15 eV.", "Two bands meet at the valence top, to within 5 meV.", "HSE06 puts the conduction bottom near k = (0.5, 0.5, 0), so the electrons' masses may differ from these.", "The gap of these bands, 1.56 eV, is well under HSE06's with spin–orbit coupling, 2.85, so their edges may be other states than the real ones, or have other shapes.", "The conduction band may be cerium's 4f, which r²SCAN misplaces."], "on_the_method": {"known_error": "We have no test on bands as narrow as its electrons', whose masses depend strongly on the functional, and whose real carriers often hop as small polarons."}}, "run_times": {"this_property": ["r²SCAN single point with band energies, 3 runs (10 atoms, 4×4×4 k-mesh): from 5 s (bands at 20 k-points) to 13 s (bands at 143 k-points) on 4 vCPUs (AMD EPYC), summing to 30 s.", "r²SCAN single point with band energies, 2 runs (10 atoms, 4×4×4 k-mesh, bands at 320 k-points): 15 to 16 s each on 16 vCPUs (Intel Xeon).", "BoltzTraP2, band interpolation and Boltzmann transport (10 atoms, 8 bands, 247 irreducible k-points): 6 s on 4 vCPUs (AMD EPYC).", "Together these used 11 vCPU-minutes."]}}